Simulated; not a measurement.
{"material": "P-3m1 BaMg₂Sb₂(0001) on P-4m2 InGaAs₂(100) [zincblende (110)]", "family": "junctions of semiconductors and insulators", "design": {"substrate": "InGaAs2", "film": "BaMg2Sb2", "fit": 1}, "method": "One abrupt interface between two stoichiometric slabs in vacuum, at 0 K, with the film strained to the substrate. Indices are on the axes of each space group's standard setting. Each crystal was relaxed beforehand in r²SCAN+rVV10 in VASP. The learned potential PET-MAD ranked its faces and endings, and with D3 chose the arrangement, and but for magnetic metals and some other magnets set the film's thinning and inner displacements and each slab's far face, which DFT holds as they are. r²SCAN+rVV10 in our DFT code (PAW, 480 eV, dipole correction) relaxed up to 6 Å on each side of the interface, and the same atoms of each slab alone, for up to three pairs of endings. The values are those of the pair with the highest work of separation less the cost of its two cuts, which is the potential's less what the bare slabs gain in DFT. Band edges are those of the unstrained bulk crystals in HSE06, plus any spin–orbit shift from r²SCAN in VASP, lined up by the atoms' potentials in each slab's middle, and followed to the interface along any field there.", "check_against_measurements": {"summary": "The valence offsets were compared with published measurements on 103 pairs, whatever face was measured, and the conduction offsets on 40, many of them derived from measured gaps. They were 0.91 and 0.93 eV off (root mean square). Half of the valence offsets were within 0.38 eV, but 19 missed by over 1 eV, and the worst by 3.9 eV. Sorted afterwards, those with a face that is said to be made neutral by a partly filled plane, or with a warning of a field, did no better than predicting no change, and those with a gap of over 6 eV were about 1.2 eV off. The work and the dipole are unchecked. About a fifth of the library was added after this comparison: most of its magnets, ordered alloys and semimetals, every crystal of over 24 atoms, and those with Pr, Nd or a noble gas.", "properties": {"valence offset": {"bar": "missed, with a mean error in a change of 0.92 eV, against a bar of 0.35 and 1.76 for predicting no change", "least_change_taken_as_resolved": "0.95 eV"}, "conduction offset": {"bar": "missed, with a mean error in a change of 0.70 eV, against a bar of 0.35 and 1.42 for predicting no change", "least_change_taken_as_resolved": "0.95 eV"}}}, "warnings": ["Under this face, InGaAs₂'s ordered cell has planes with unlike shares of In and Ga, where a random alloy's are alike. So its bare levels and the values belong to this ordering and ending, and needn't be the alloy's.", "InGaAs₂ is a small ordered cell, which stands for a crystal whose mixed atoms are usually disordered. Its gap and band edges may differ from a random one's by a few tenths of an eV.", "Nothing tests how far the two crystals would react in time, or whether this interface could be grown. Other faces, endings or oxygen contents can give very different values."], "substrate": {"formula": "InGaAs2", "space_group": "P-4m2", "lattice_lengths_A": [4.129, 4.129, 5.929], "face": "(100)", "cells_in_the_ending": 1, "outer_planes_before_relaxing": "InAs, GaAs at 2.1 Å", "on_the_relaxed_bare_face": "each element's outermost atom lies at a depth of 0.0 Å for As, 0.6 Å for In and 2.2 Å for Ga", "hse06_gap_eV": 0.56, "r2scan_rvv10_gap_without_spin_orbit_coupling_eV": 0.33, "spin_orbit_coupling_included": true, "bare_ionisation_energy_eV": 4.94, "bare_electron_affinity_eV": 4.38}, "film": {"formula": "BaMg2Sb2", "space_group": "P-3m1", "lattice_lengths_A": [4.776, 4.776, 8.149], "face": "(0001)", "cells_in_the_ending": 1, "outer_planes_before_relaxing": "Mg, Sb at 0.9 Å", "on_the_relaxed_bare_face": "each element's outermost atom lies at a depth of 0.0 Å for Mg, 0.6 Å for Sb and 2.9 Å for Ba", "note": "The lattice lengths are the unstrained crystal's, and the bare levels the strained film's.", "hse06_gap_eV": 1.17, "r2scan_rvv10_gap_without_spin_orbit_coupling_eV": 1.16, "spin_orbit_coupling_included": true, "bare_ionisation_energy_eV": 4.13, "bare_electron_affinity_eV": 2.97}, "fit": "5 cells of BaMg₂Sb₂(0001) on 4 of InGaAs₂(100), with [1-100] along [010], in 97.9 Å² and 171 atoms; the film is strained by −0.2% and −0.7% in the plane and +0.3% along its normal", "values": {"valence_offset_eV": -0.0, "conduction_offset_eV": 0.61, "work_of_separation_J_per_m2": 0.76, "shortest_distance_across_A": 2.56, "interface_dipole_eV": -0.81, "alignment": "between types I and II, as the two valence edges are nearly level"}, "standard_errors": {}, "definitions": {"valence_offset_eV": "The film's valence edge less the substrate's.", "conduction_offset_eV": "The film's conduction edge less the substrate's.", "work_of_separation_J_per_m2": "The energy to part the interface into two relaxed slabs, with the film still strained.", "shortest_distance_across_A": "The shortest distance between an atom of the substrate and one of the film.", "interface_dipole_eV": "How far joining raises the film's levels against the substrate's, from where a common vacuum level puts them."}, "search": ["the learned potential PET-MAD, with D3's dispersion, relaxed 32 placings of 2 pairs of endings, and has a work of separation of 0.76 J/m² for this one", "InGaAs₂ ends, before relaxing and in one cell of its face, in InAs, GaAs at 2.1 Å", "BaMg₂Sb₂ ends, before relaxing and in one cell of its face, in Mg, Sb at 0.9 Å", "InGaAs₂'s indices are on its ordered cell's axes, and its (100) is the (110) face of its parent zincblende"], "other_endings": ["in the same DFT with InGaAs₂ ending in GaAs, InAs at 2.1 Å, which ranks 0.14 J/m² behind: valence offset +0.23 eV, conduction offset +0.84 eV, dipole −0.82 eV and work of separation 0.62 J/m², with a bare ionisation energy of 5.18 eV for InGaAs₂ and Mg–As nearest across (its joined cell's furthest atom, of Sb, moved 0.63 Å)"], "bonding": "shortest distance across 2.56 Å (Mg–As, the film's atom first); contacts within 1.17 times their covalent radii and 0.7 Å of both atoms' shortest: Mg–As 4.1 per nm² at 2.56–2.90 Å, Sb–In 3.1 per nm² at 2.93–3.06 Å, Mg–In 1.0 per nm² at 3.16 Å", "structure": {"cell_A": [[-8.257, 0.0, 0.0], [-4.129, -11.858, 0.0], [0.0, 0.0, 61.44]], "symbols": "Ga As In As Ga As In As Ga As In As Ga As In As Ga As In As Ga As In As Ga As In As Ga As In As Ga As In As Ga As In As Ga As In As Ga As In As Ga As In As Ga As In As Ga As In As Ga As In As Ga As In As Ga As In As Ga As In As Ga As In As Ga As In As Ga As In As Ga As In As Ga As In As Mg Sb Ba Sb Mg Mg Sb Ba Sb Mg Mg Sb Ba Sb Mg Mg Sb Ba Sb Mg Mg Sb Ba Sb Mg Mg Sb Ba Sb Mg Mg Sb Ba Sb Mg Mg Sb Ba Sb Mg Mg Sb Ba Sb Mg Mg Sb Ba Sb Mg Mg Sb Ba Sb Mg Mg Sb Ba Sb Mg Mg Sb Ba Sb Mg Mg Sb Ba Sb Mg Mg Sb Ba Sb Mg", "substrate_atoms": 96, "positions_from_the_learned_potential_A": [[-6.2, -3.36, 7.7], [-8.26, -4.46, 6.93], [-8.26, -5.9, 9.16], [-6.19, -1.58, 9.36], [-6.19, -2.98, 11.4], [-8.26, -4.36, 11.33], [-8.26, -5.93, 13.43], [-6.19, -1.6, 13.43], [-6.19, -2.96, 15.5], [-8.26, -4.33, 15.5], [-8.26, -5.93, 17.56], [-6.19, -1.6, 17.56], [-6.19, -2.96, 19.63], [-8.26, -4.33, 19.63], [-8.26, -5.93, 21.69], [-6.19, -1.6, 21.69], [-6.19, -2.96, 23.76], [-8.26, -4.33, 23.76], [-8.27, -5.89, 25.87], [-6.2, -1.55, 25.78], [-6.2, -2.9, 27.82], [-8.24, -4.28, 27.96], [-8.24, -5.94, 29.99], [-6.14, -1.63, 29.88], [-2.07, -3.36, 7.7], [-4.13, -4.46, 6.93], [-4.13, -5.9, 9.16], [-2.07, -1.58, 9.36], [-2.06, -2.98, 11.4], [-4.13, -4.36, 11.33], [-4.13, -5.93, 13.43], [-2.06, -1.6, 13.43], [-2.06, -2.96, 15.5], [-4.13, -4.33, 15.5], [-4.13, -5.93, 17.56], [-2.06, -1.6, 17.56], [-2.06, -2.96, 19.63], [-4.13, -4.33, 19.63], [-4.13, -5.93, 21.69], [-2.06, -1.6, 21.69], [-2.06, -2.96, 23.76], [-4.13, -4.33, 23.76], [-4.13, -5.94, 25.78], [-2.05, -1.59, 25.79], [-2.07, -2.93, 27.83], [-4.15, -4.28, 27.83], [-4.15, -6.22, 29.51], [-2.17, -1.7, 29.89], [-6.2, -9.29, 7.7], [-8.26, -10.39, 6.93], [-8.26, -11.83, 9.16], [-6.19, -7.51, 9.36], [-6.19, -8.91, 11.4], [-8.26, -10.29, 11.33], [-4.13, 0.0, 13.43], [-6.19, -7.53, 13.43], [-6.19, -8.89, 15.5], [-8.26, -10.26, 15.5], [-4.13, 0.0, 17.56], [-6.19, -7.53, 17.56], [-6.19, -8.89, 19.63], [-8.26, -10.26, 19.63], [-4.13, 0.0, 21.69], [-6.19, -7.53, 21.69], [-6.19, -8.89, 23.76], [-8.26, -10.26, 23.76], [-8.24, -11.84, 25.84], [-6.21, -7.51, 25.8], [-6.19, -8.82, 27.87], [-8.22, -10.22, 27.91], [-8.27, -11.78, 29.99], [-6.22, -7.67, 30.08], [-10.33, -9.29, 7.7], [-4.13, -10.39, 6.93], [-4.13, -11.83, 9.16], [-10.32, -7.51, 9.36], [-10.32, -8.91, 11.4], [-4.13, -10.29, 11.33], [0.0, 0.0, 13.43], [-10.32, -7.53, 13.43], [-10.32, -8.89, 15.5], [-4.13, -10.26, 15.5], [0.0, 0.0, 17.56], [-10.32, -7.53, 17.56], [-10.32, -8.89, 19.63], [-4.13, -10.26, 19.63], [0.0, 0.0, 21.69], [-10.32, -7.53, 21.69], [-10.32, -8.89, 23.76], [-4.13, -10.26, 23.76], [-4.14, -11.81, 25.88], [-10.32, -7.53, 25.79], [-10.32, -8.94, 27.81], [-4.16, -10.25, 28.02], [-8.3, -0.24, 29.96], [-10.27, -7.56, 29.8], [-8.49, -10.23, 54.51], [-9.87, -7.86, 53.97], [-7.11, -7.85, 51.66], [-8.5, -10.22, 49.47], [-9.87, -7.85, 48.58], [-8.49, -10.22, 46.57], [-9.87, -7.85, 45.69], [-7.12, -7.85, 43.49], [-8.5, -10.22, 41.29], [-9.87, -7.85, 40.41], [-8.49, -10.22, 38.39], [-9.87, -7.85, 37.51], [-7.17, -7.88, 35.31], [-8.48, -10.39, 32.71], [-10.04, -7.99, 32.32], [-8.49, -0.74, 54.51], [-5.74, -10.23, 53.97], [-11.24, -10.22, 51.66], [-8.5, -0.74, 49.47], [-5.74, -10.22, 48.58], [-8.49, -0.74, 46.57], [-5.74, -10.22, 45.69], [-11.25, -10.22, 43.49], [-8.5, -0.74, 41.29], [-5.74, -10.22, 40.41], [-8.49, -0.74, 38.39], [-5.74, -10.22, 37.51], [-11.22, -10.25, 35.33], [-0.33, -0.45, 33.0], [-5.77, -9.7, 32.08], [-8.49, -5.48, 54.51], [-1.61, -3.11, 53.97], [-7.11, -3.11, 51.66], [-8.5, -5.48, 49.47], [-1.62, -3.11, 48.58], [-8.49, -5.48, 46.57], [-1.61, -3.11, 45.69], [-7.12, -3.11, 43.49], [-8.5, -5.48, 41.29], [-1.62, -3.11, 40.41], [-8.49, -5.48, 38.39], [-1.61, -3.11, 37.51], [-7.16, -3.09, 35.29], [-8.54, -5.41, 32.86], [-1.76, -2.9, 32.19], [-4.36, -3.11, 54.51], [-5.74, -0.74, 53.97], [-2.99, -0.74, 51.66], [-4.37, -3.11, 49.47], [-5.74, -0.74, 48.58], [-4.36, -3.11, 46.57], [-5.74, -0.74, 45.69], [-2.99, -0.74, 43.49], [-4.37, -3.11, 41.29], [-5.74, -0.74, 40.41], [-4.36, -3.11, 38.39], [-5.74, -0.74, 37.51], [-3.01, -0.72, 35.26], [-4.37, -3.22, 33.3], [-5.88, -1.06, 32.4], [-4.36, -7.85, 54.51], [-5.74, -5.48, 53.97], [-2.99, -5.48, 51.66], [-4.37, -7.85, 49.47], [-5.74, -5.48, 48.58], [-4.36, -7.85, 46.57], [-5.74, -5.48, 45.69], [-2.99, -5.48, 43.49], [-4.37, -7.85, 41.29], [-5.74, -5.48, 40.41], [-4.36, -7.85, 38.39], [-5.74, -5.48, 37.51], [-2.93, -5.46, 35.37], [-4.34, -7.81, 33.51], [-5.7, -5.57, 32.51]], "relaxed_positions_A": [[-6.2, -3.36, 7.7], [-8.26, -4.46, 6.93], [-8.26, -5.9, 9.16], [-6.19, -1.58, 9.36], [-6.19, -2.98, 11.4], [-8.26, -4.36, 11.33], [-8.26, -5.93, 13.43], [-6.19, -1.6, 13.43], [-6.19, -2.96, 15.5], [-8.26, -4.33, 15.5], [-8.26, -5.93, 17.56], [-6.19, -1.6, 17.56], [-6.19, -2.96, 19.63], [-8.26, -4.33, 19.63], [-8.26, -5.93, 21.69], [-6.19, -1.6, 21.69], [-6.19, -2.96, 23.76], [-8.26, -4.33, 23.76], [-8.27, -5.89, 25.88], [-6.2, -1.56, 25.77], [-6.19, -2.89, 27.82], [-8.24, -4.28, 27.97], [-8.23, -5.95, 30.01], [-6.15, -1.64, 29.88], [-2.07, -3.36, 7.7], [-4.13, -4.46, 6.93], [-4.13, -5.9, 9.16], [-2.07, -1.58, 9.36], [-2.06, -2.98, 11.4], [-4.13, -4.36, 11.33], [-4.13, -5.93, 13.43], [-2.06, -1.6, 13.43], [-2.06, -2.96, 15.5], [-4.13, -4.33, 15.5], [-4.13, -5.93, 17.56], [-2.06, -1.6, 17.56], [-2.06, -2.96, 19.63], [-4.13, -4.33, 19.63], [-4.13, -5.93, 21.69], [-2.06, -1.6, 21.69], [-2.06, -2.96, 23.76], [-4.13, -4.33, 23.76], [-4.13, -5.94, 25.8], [-2.05, -1.6, 25.78], [-2.08, -2.93, 27.84], [-4.16, -4.29, 27.85], [-4.15, -6.23, 29.55], [-2.19, -1.68, 29.89], [-6.2, -9.29, 7.7], [-8.26, -10.39, 6.93], [-8.26, -11.83, 9.16], [-6.19, -7.51, 9.36], [-6.19, -8.91, 11.4], [-8.26, -10.29, 11.33], [-4.13, 0.0, 13.43], [-6.19, -7.53, 13.43], [-6.19, -8.89, 15.5], [-8.26, -10.26, 15.5], [-4.13, 0.0, 17.56], [-6.19, -7.53, 17.56], [-6.19, -8.89, 19.63], [-8.26, -10.26, 19.63], [-4.13, 0.0, 21.69], [-6.19, -7.53, 21.69], [-6.19, -8.89, 23.76], [-8.26, -10.26, 23.76], [-8.24, -11.85, 25.85], [-6.21, -7.5, 25.78], [-6.19, -8.82, 27.85], [-8.22, -10.22, 27.91], [-8.29, -11.77, 30.02], [-6.22, -7.7, 30.06], [-10.33, -9.29, 7.7], [-4.13, -10.39, 6.93], [-4.13, -11.83, 9.16], [-10.32, -7.51, 9.36], [-10.32, -8.91, 11.4], [-4.13, -10.29, 11.33], [0.0, 0.0, 13.43], [-10.32, -7.53, 13.43], [-10.32, -8.89, 15.5], [-4.13, -10.26, 15.5], [0.0, 0.0, 17.56], [-10.32, -7.53, 17.56], [-10.32, -8.89, 19.63], [-4.13, -10.26, 19.63], [0.0, 0.0, 21.69], [-10.32, -7.53, 21.69], [-10.32, -8.89, 23.76], [-4.13, -10.26, 23.76], [-4.14, -11.81, 25.88], [-10.32, -7.53, 25.79], [-10.32, -8.94, 27.8], [-4.16, -10.25, 28.01], [-8.31, -0.24, 29.97], [-10.26, -7.57, 29.79], [-8.49, -10.22, 54.53], [-9.86, -7.85, 53.99], [-7.11, -7.84, 51.68], [-8.49, -10.22, 49.48], [-9.87, -7.84, 48.6], [-8.49, -10.22, 46.59], [-9.87, -7.84, 45.7], [-7.11, -7.84, 43.51], [-8.49, -10.22, 41.31], [-9.87, -7.84, 40.43], [-8.49, -10.22, 38.41], [-9.87, -7.84, 37.53], [-7.16, -7.87, 35.34], [-8.49, -10.39, 32.72], [-10.04, -7.99, 32.31], [-8.49, -0.73, 54.53], [-5.74, -10.22, 53.99], [-11.24, -10.22, 51.68], [-8.49, -0.73, 49.48], [-5.74, -10.22, 48.6], [-8.49, -0.73, 46.59], [-5.74, -10.21, 45.7], [-11.24, -10.22, 43.51], [-8.49, -0.73, 41.31], [-5.74, -10.22, 40.43], [-8.49, -0.73, 38.41], [-5.74, -10.21, 37.53], [-11.22, -10.23, 35.35], [-0.32, -0.45, 33.01], [-5.77, -9.72, 32.09], [-8.49, -5.47, 54.53], [-1.61, -3.11, 53.99], [-7.11, -3.1, 51.68], [-8.49, -5.47, 49.48], [-1.61, -3.1, 48.6], [-8.49, -5.47, 46.59], [-1.61, -3.1, 45.7], [-7.11, -3.1, 43.51], [-8.49, -5.47, 41.31], [-1.61, -3.1, 40.43], [-8.49, -5.47, 38.41], [-1.61, -3.1, 37.53], [-7.15, -3.09, 35.33], [-8.54, -5.4, 32.86], [-1.76, -2.9, 32.18], [-4.36, -3.1, 54.53], [-5.74, -0.73, 53.99], [-2.98, -0.73, 51.68], [-4.36, -3.1, 49.48], [-5.74, -0.73, 48.6], [-4.36, -3.1, 46.59], [-5.74, -0.73, 45.7], [-2.99, -0.73, 43.51], [-4.36, -3.1, 41.31], [-5.74, -0.73, 40.43], [-4.36, -3.1, 38.41], [-5.74, -0.73, 37.53], [-3.0, -0.72, 35.29], [-4.36, -3.21, 33.32], [-5.87, -1.06, 32.41], [-4.36, -7.85, 54.53], [-5.74, -5.48, 53.99], [-2.98, -5.47, 51.68], [-4.36, -7.84, 49.48], [-5.74, -5.47, 48.6], [-4.36, -7.84, 46.59], [-5.74, -5.47, 45.7], [-2.99, -5.47, 43.51], [-4.36, -7.84, 41.31], [-5.74, -5.47, 40.43], [-4.36, -7.84, 38.41], [-5.74, -5.47, 37.53], [-2.93, -5.45, 35.4], [-4.34, -7.8, 33.49], [-5.7, -5.54, 32.53]], "largest_force_eV_per_A": 0.025}, "run_times": ["structure search with the learned potential PET-MAD and D3 (171 atoms): 211 s on 16 vCPUs (AMD EPYC).", "r²SCAN+rVV10 potentials and edges of a bulk crystal in our DFT code, 2 runs (4 to 5 atoms): 6 s each on 16 vCPUs (AMD EPYC).", "HSE06 band edges of a bulk crystal in our DFT code, 2 runs (4 to 5 atoms): 7 to 8 s each on 16 vCPUs (AMD EPYC).", "r²SCAN+rVV10 relaxation of a slab in our DFT code, 5 runs (75 to 171 atoms): 54 to 503 s each on 16 vCPUs (AMD EPYC).", "r²SCAN+rVV10 single point of a slab in our DFT code, 5 runs (75 to 171 atoms): 104 to 517 s each on 16 vCPUs (AMD EPYC, Intel Xeon)."]}